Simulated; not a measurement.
{"material": "F-43m NbRuSb(100) on I4/mmm Ca₄As₂O(001)", "family": "junctions of semiconductors and insulators", "design": {"substrate": "Ca4As2O", "film": "NbRuSb", "fit": 1}, "method": "One abrupt interface between two stoichiometric slabs in vacuum, at 0 K, with the film strained to the substrate. Indices are on the axes of each space group's standard setting. Each crystal was relaxed beforehand in r²SCAN+rVV10 in VASP. The learned potential PET-MAD ranked its faces and endings, and with D3 chose the arrangement, and but for magnetic metals and some other magnets set the film's thinning and inner displacements and each slab's far face, which DFT holds as they are. r²SCAN+rVV10 in our DFT code (PAW, 480 eV, dipole correction) relaxed up to 6 Å on each side of the interface, and the same atoms of each slab alone, for up to three pairs of endings. The values are those of the pair with the highest work of separation less the cost of its two cuts, which is the potential's less what the bare slabs gain in DFT. Band edges are those of the unstrained bulk crystals in HSE06, plus any spin–orbit shift from r²SCAN in VASP, lined up by the atoms' potentials in each slab's middle, and followed to the interface along any field there.", "check_against_measurements": {"summary": "The valence offsets were compared with published measurements on 103 pairs, whatever face was measured, and the conduction offsets on 40, many of them derived from measured gaps. They were 0.91 and 0.93 eV off (root mean square). Half of the valence offsets were within 0.38 eV, but 19 missed by over 1 eV, and the worst by 3.9 eV. Sorted afterwards, those with a face that is said to be made neutral by a partly filled plane, or with a warning of a field, did no better than predicting no change, and those with a gap of over 6 eV were about 1.2 eV off. The work and the dipole are unchecked. About a fifth of the library was added after this comparison: most of its magnets, ordered alloys and semimetals, every crystal of over 24 atoms, and those with Pr, Nd or a noble gas.", "properties": {"valence offset": {"bar": "missed, with a mean error in a change of 0.92 eV, against a bar of 0.35 and 1.76 for predicting no change", "least_change_taken_as_resolved": "0.95 eV"}, "conduction offset": {"bar": "missed, with a mean error in a change of 0.70 eV, against a bar of 0.35 and 1.42 for predicting no change", "least_change_taken_as_resolved": "0.95 eV"}}}, "known_limit": "Our DFT code often warns that a k-mesh, which is shifted off Γ, lacks the crystal's symmetry. For 107 bulk crystals with that warning, the HSE06 gaps were within 0.1 eV of VASP's. Its effect on the slabs is untested.", "warnings": ["Nothing tests how far the two crystals would react in time, or whether this interface could be grown. Other faces, endings or oxygen contents can give very different values."], "caution": "Some of these results are doubtful; see the notes after them.", "substrate": {"formula": "Ca4As2O", "space_group": "I4/mmm", "lattice_lengths_A": [4.53, 4.53, 15.358], "face": "(001)", "cells_in_the_ending": 1, "outer_planes_before_relaxing": "Ca, As at 0.5 Å, Ca₂O at 2.6 Å", "on_the_relaxed_bare_face": "each element's outermost atom lies at a depth of 0.0 Å for Ca, 0.4 Å for As and 2.5 Å for O", "hse06_gap_eV": 1.86, "r2scan_rvv10_gap_without_spin_orbit_coupling_eV": 1.55, "spin_orbit_coupling_included": true, "bare_ionisation_energy_eV": 3.9, "bare_electron_affinity_eV": 2.04}, "film": {"formula": "NbRuSb", "space_group": "F-43m", "lattice_lengths_A": [6.15, 6.15, 6.15], "face": "(100)", "cells_in_the_ending": 2, "outer_planes_before_relaxing": "Ru, Nb₂Sb₂ at 1.5 Å", "on_the_relaxed_bare_face": "each element's outermost atom lies at a depth of 0.0 Å for Ru, 0.9 Å for Sb and 1.2 Å for Nb", "note": "The lattice lengths are the unstrained crystal's, and the bare levels the strained film's.", "hse06_gap_eV": 0.99, "r2scan_rvv10_gap_without_spin_orbit_coupling_eV": 0.56, "spin_orbit_coupling_included": true, "bare_ionisation_energy_eV": 4.67, "bare_electron_affinity_eV": 3.68}, "fit": "2 cells of NbRuSb(100) on 2 of Ca₄As₂O(001), with [001] along [1-10], in 41.0 Å² and 90 atoms; the film is strained by +4.2% and +4.2% in the plane and −3.0% along its normal", "values": {"valence_offset_eV": 1.03, "conduction_offset_eV": 0.16, "work_of_separation_J_per_m2": 1.76, "shortest_distance_across_A": 2.85, "interface_dipole_eV": 1.79, "alignment": "staggered (type II), with the lower conduction edge in Ca₄As₂O and the higher valence edge in NbRuSb"}, "standard_errors": {}, "definitions": {"valence_offset_eV": "The film's valence edge less the substrate's.", "conduction_offset_eV": "The film's conduction edge less the substrate's.", "work_of_separation_J_per_m2": "The energy to part the interface into two relaxed slabs, with the film still strained.", "shortest_distance_across_A": "The shortest distance between an atom of the substrate and one of the film.", "interface_dipole_eV": "How far joining raises the film's levels against the substrate's, from where a common vacuum level puts them."}, "search": ["the learned potential PET-MAD, with D3's dispersion, relaxed 32 placings, and has a work of separation of 1.78 J/m² for this one", "Ca₄As₂O ends, before relaxing and in one cell of its face, in Ca, As at 0.5 Å, Ca₂O at 2.6 Å", "NbRuSb(100) is made neutral by a partly filled outer plane, and ends, before relaxing and in 2 cells of its face, in Ru, Nb₂Sb₂ at 1.5 Å"], "other_endings": [], "bonding": "shortest distance across 2.85 Å (Ru–As, the film's atom first); contacts within 1.17 times their covalent radii and 0.7 Å of both atoms' shortest: Ru–As 4.9 per nm² at 2.85 Å, Sb–Ca 4.9 per nm² at 2.90 Å, Ru–Ca 4.9 per nm² at 2.97 Å, Nb–As 4.9 per nm² at 2.98 Å", "structure": {"cell_A": [[4.53, 4.53, 0.0], [-4.53, 4.53, 0.0], [0.0, 0.0, 60.48]], "symbols": "Ca As Ca Ca O As Ca Ca As Ca Ca O As Ca Ca As Ca Ca O As Ca Ca As Ca Ca O As Ca Ca As Ca Ca O As Ca Ca As Ca Ca O As Ca Ru Nb Sb Nb Sb Ru Ru Nb Sb Nb Sb Ru Ru Nb Sb Nb Sb Ru Ru Nb Sb Nb Sb Ru Ru Nb Sb Nb Sb Ru Ru Nb Sb Nb Sb Ru Ru Nb Sb Nb Sb Ru Ru Nb Sb Nb Sb Ru", "substrate_atoms": 42, "positions_from_the_learned_potential_A": [[0.0, 0.0, 7.74], [2.26, 2.26, 8.14], [-2.27, 4.53, 10.26], [-0.0, 2.27, 10.26], [-0.0, 9.06, 10.21], [2.27, 2.27, 12.36], [0.0, 0.0, 12.89], [2.27, 2.27, 15.3], [0.0, 0.0, 15.83], [0.0, 2.27, 17.93], [-2.27, 4.53, 17.93], [2.27, 2.27, 17.93], [4.53, 4.53, 20.04], [2.27, 2.27, 20.56], [0.0, 0.0, 22.98], [2.27, 2.27, 23.51], [-2.27, 4.52, 25.75], [0.01, 2.26, 25.55], [4.51, 4.53, 25.58], [-2.26, 6.72, 27.82], [4.23, 4.52, 27.99], [0.0, 4.53, 7.74], [2.26, 6.79, 8.14], [2.26, 4.53, 10.26], [-0.0, 6.8, 10.26], [-0.0, 4.53, 10.21], [2.27, 6.8, 12.36], [0.0, 4.53, 12.89], [-2.27, 2.27, 15.3], [0.0, 4.53, 15.83], [0.0, 6.8, 17.93], [2.27, 4.53, 17.93], [-2.27, 2.27, 17.93], [-0.0, 4.53, 20.04], [-2.27, 2.27, 20.56], [0.0, 4.53, 22.98], [-2.27, 2.27, 23.51], [2.27, 4.54, 25.43], [-0.01, 6.79, 25.55], [0.02, 4.53, 25.58], [-2.26, 2.32, 27.82], [0.3, 4.52, 27.98], [2.27, 4.51, 52.74], [0.2, 4.52, 51.5], [-2.26, 2.47, 51.77], [4.33, 4.52, 51.5], [-2.26, 6.55, 51.78], [0.0, 6.78, 50.12], [0.0, 2.25, 50.12], [-2.26, 6.76, 48.67], [-0.0, 9.04, 48.62], [-2.26, 2.27, 48.67], [0.02, 4.51, 48.62], [2.27, 4.51, 47.17], [-2.26, 4.51, 47.17], [0.01, 4.52, 45.68], [2.27, 6.78, 45.68], [0.01, 9.05, 45.68], [-2.26, 6.78, 45.68], [0.01, 6.78, 44.18], [0.01, 2.25, 44.18], [-2.26, 6.78, 42.7], [0.01, 9.04, 42.69], [2.27, 6.78, 42.7], [0.01, 4.51, 42.69], [2.27, 4.51, 41.2], [-2.26, 4.51, 41.2], [0.01, 4.52, 39.71], [2.27, 6.78, 39.71], [0.01, 9.05, 39.71], [-2.26, 6.78, 39.71], [0.01, 6.78, 38.22], [0.01, 2.25, 38.22], [-2.26, 6.78, 36.73], [0.01, 9.04, 36.73], [2.27, 6.78, 36.73], [0.01, 4.51, 36.73], [2.27, 4.51, 35.24], [-2.26, 4.51, 35.24], [0.01, 4.52, 33.79], [2.27, 6.78, 33.73], [0.0, 9.05, 33.79], [-2.26, 6.78, 33.74], [0.01, 6.79, 32.28], [0.01, 2.26, 32.28], [-2.26, 6.72, 30.71], [4.46, 4.53, 30.88], [-2.26, 2.33, 30.71], [0.08, 4.53, 30.87], [-2.26, 4.53, 29.51]], "relaxed_positions_A": [[0.0, 0.0, 7.74], [2.26, 2.26, 8.14], [-2.27, 4.53, 10.26], [-0.0, 2.27, 10.26], [-0.0, 9.06, 10.21], [2.27, 2.27, 12.36], [0.0, 0.0, 12.89], [2.27, 2.27, 15.3], [0.0, 0.0, 15.83], [0.0, 2.27, 17.93], [-2.27, 4.53, 17.93], [2.27, 2.27, 17.93], [4.53, 4.53, 20.04], [2.27, 2.27, 20.56], [0.0, 0.0, 22.98], [2.27, 2.27, 23.51], [-2.26, 4.52, 25.71], [0.01, 2.26, 25.56], [4.52, 4.53, 25.52], [-2.26, 6.73, 27.79], [4.29, 4.53, 28.02], [0.0, 4.53, 7.74], [2.26, 6.79, 8.14], [2.26, 4.53, 10.26], [-0.0, 6.8, 10.26], [-0.0, 4.53, 10.21], [2.27, 6.8, 12.36], [0.0, 4.53, 12.89], [-2.27, 2.27, 15.3], [0.0, 4.53, 15.83], [0.0, 6.8, 17.93], [2.27, 4.53, 17.93], [-2.27, 2.27, 17.93], [0.0, 4.53, 20.04], [-2.27, 2.27, 20.56], [0.0, 4.53, 22.98], [-2.27, 2.27, 23.51], [2.27, 4.53, 25.48], [-0.0, 6.79, 25.56], [0.01, 4.53, 25.52], [-2.26, 2.33, 27.79], [0.24, 4.53, 28.02], [2.27, 4.52, 52.79], [0.2, 4.53, 51.55], [-2.26, 2.48, 51.82], [4.33, 4.53, 51.55], [-2.26, 6.56, 51.83], [0.0, 6.79, 50.18], [0.0, 2.26, 50.18], [-2.26, 6.77, 48.72], [-0.01, 9.05, 48.67], [-2.26, 2.28, 48.72], [0.01, 4.52, 48.67], [2.27, 4.52, 47.22], [-2.26, 4.52, 47.22], [0.0, 4.53, 45.73], [2.27, 6.79, 45.73], [0.0, 9.06, 45.73], [-2.26, 6.79, 45.73], [0.0, 6.79, 44.24], [0.0, 2.26, 44.24], [-2.26, 6.79, 42.75], [0.0, 9.05, 42.75], [2.27, 6.79, 42.75], [0.0, 4.52, 42.75], [2.27, 4.52, 41.25], [-2.26, 4.52, 41.25], [0.0, 4.53, 39.77], [2.27, 6.79, 39.76], [0.0, 9.06, 39.77], [-2.26, 6.79, 39.76], [0.0, 6.79, 38.27], [0.0, 2.26, 38.27], [-2.26, 6.79, 36.78], [0.0, 9.05, 36.78], [2.27, 6.79, 36.78], [0.0, 4.52, 36.78], [2.27, 4.52, 35.29], [-2.26, 4.52, 35.29], [0.01, 4.52, 33.82], [2.27, 6.78, 33.8], [0.0, 9.05, 33.82], [-2.26, 6.79, 33.8], [0.0, 6.79, 32.34], [0.0, 2.26, 32.33], [-2.26, 6.71, 30.77], [4.42, 4.52, 30.91], [-2.26, 2.34, 30.77], [0.11, 4.52, 30.91], [-2.26, 4.52, 29.61]], "largest_force_eV_per_A": 0.021}, "notes_on_the_results": {"warnings": ["Alone, the slab of NbRuSb has states deep in its gap, as a face that isn't fully reconstructed does. Its bare levels, the dipole and the work may therefore be far from a real surface's, and so may the line-up where the crystals hardly bond.", "The joined cell has next to no gap in r²SCAN, so the offsets depend on how the states there are filled."]}, "run_times": ["structure search with the learned potential PET-MAD and D3 (90 atoms): 91 s on 16 vCPUs (Intel Xeon).", "r²SCAN+rVV10 potentials and edges of a bulk crystal in our DFT code, 2 runs (3 to 7 atoms): 5 to 7 s each on 16 vCPUs (AMD EPYC, Intel Xeon).", "HSE06 band edges of a bulk crystal in our DFT code, 2 runs (3 to 7 atoms): 9 s each on 16 vCPUs (AMD EPYC).", "r²SCAN+rVV10 relaxation of a slab in our DFT code, 3 runs (42 to 90 atoms): 59 to 551 s each on 16 vCPUs (AMD EPYC, Intel Xeon).", "r²SCAN+rVV10 single point of a slab in our DFT code, 3 runs (42 to 90 atoms): 38 to 238 s each on 16 vCPUs (AMD EPYC, Intel Xeon)."]}